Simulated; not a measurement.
{"formula": "Ti3PdAl2C", "space_group": "Fd-3m", "property": "plasma frequency and Fermi velocity", "method": {"name": "r²SCAN", "program": "The DFT code and BoltzTraP2 26.3.1", "known_error": "In our tests on 28 metals, its plasma frequencies missed the measured ones by 13% in the median and were mostly too high, most of all in the magnets Fe and FeSn, at 1.7 and 2.6 times the measured."}, "notes": ["BoltzTraP2 interpolated the bands from 328 irreducible k-points. The sums over the Fermi surface are at 300 K, without spin–orbit coupling. The plasma frequency is Drude's, unscreened. All electrons are taken to have one mean free path λ, which isn't calculated. Correlations that make electrons heavier are left out."], "structure": {"origin_choice": 2, "cell": {"a": 11.619}, "sites": [["Ti", "48f", 0.4417, 0.125, 0.125], ["Pd", "16c", 0, 0, 0], ["Al", "32e", 0.2097, 0.2097, 0.2097], ["C", "16d", 0.5, 0.5, 0.5]], "relaxed_in": "r²SCAN", "starting_structure": "a guess, made by putting other elements into another crystal's structure, and relaxing or resizing it with learned potentials"}, "values": {"plasma_frequency_eV": 1.56, "rms_fermi_velocity_1e5_m_per_s": 1.14, "resistivity_times_mean_free_path_1e-16_ohm_m2": 26.0}, "ground_state": {"method": "r²SCAN", "program": "dft", "energy_above_hull_meV_per_atom": 0, "magnetic_order": "none"}, "notes_on_the_results": {"notes": ["On their own k-mesh, these sums have 1.00 states per eV and atom at the Fermi level."]}, "run_times": {"this_property": ["r²SCAN single point with band energies, 9 runs (28 atoms, 5×5×5 k-mesh): from 11 s (bands at 16 k-points) to 54 s (bands at 320 k-points) on 16 vCPUs, summing to 4.8 min.", "BoltzTraP2, band interpolation and Boltzmann transport, 5 runs (28 atoms, 12 bands): from 3 s (16 irreducible k-points) to 6 s (328 irreducible k-points) on 4 vCPUs (AMD EPYC), summing to 18 s.", "Together these used 78 vCPU-minutes."]}}